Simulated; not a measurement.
{"material": "P4/mmm TiAlN₂(001) [rock salt (100)] on I-43m Ca₄Al₆O₁₃(100)", "family": "metals on semiconductors and insulators", "design": {"substrate": "Ca4Al6O13", "film": "TiAlN2", "fit": 1}, "method": "One abrupt interface between two stoichiometric slabs in vacuum, at 0 K, with the film strained to the substrate. Indices are on the axes of each space group's standard setting. Each crystal was relaxed beforehand in r²SCAN+rVV10 in VASP. The learned potential PET-MAD ranked its faces and endings, and with D3 chose the arrangement, and but for magnetic metals and some other magnets set the film's thinning and inner displacements and each slab's far face, which DFT holds as they are. r²SCAN+rVV10 in our DFT code (PAW, 480 eV, dipole correction) relaxed up to 6 Å on each side of the interface, and the same atoms of each slab alone, for up to three pairs of endings. The values are those of the pair with the highest work of separation less the cost of its two cuts, which is the potential's less what the bare slabs gain in DFT. Band edges are those of the unstrained bulk crystals in HSE06, plus any spin–orbit shift from r²SCAN in VASP, lined up by the atoms' potentials in each slab's middle, and followed to the interface along any field there.", "check_against_measurements": {"summary": "The barriers were compared with published measurements on 249 pairs, whatever face was measured and with a pair's two barriers related by its measured gap, and were 0.45 eV off for electrons and 0.53 for holes (root mean square), with the largest misses on wide gaps. Their differences between two substrates under one metal beat predicting none, though for electrons only narrowly without the gaps of over 5 eV, but those between two metals on one substrate didn't: they were 0.44 eV off against 0.38, though 70% of those measured at 0.2 eV or more had the right sign. The works were compared with those of 62 pairs, mostly from liquid drops on ceramics or glass and then raised by 28% (the median by which the solid metals' calculated surface energies exceed their liquids' measured surface tensions), and were 0.76 J/m² too high on average, most of all on nitrides, SiC and diamond, and their differences were worse than predicting none (1.04 against 0.54 J/m²). The dipole is unchecked. Where two metals' barriers were calculated to differ by 0.65 eV or more, the measured difference was typically a third of that, so a ranking of metals is the calculation's, and may not hold in real contacts. The 25 electron barriers that were calculated at 0.6 eV or less, with 1.5 eV or more for holes, were 0.5 eV too low on average. About a fifth of the library was added after this comparison: most of its magnets, ordered alloys and semimetals, every crystal of over 24 atoms, and those with Pr, Nd or a noble gas. Eleven electron barriers with those metals, seven of them Cr's, were then 0.77 eV off, or 0.43 without Cr on BN, which was 2.2 eV too low. Three more were stopped unfinished.", "properties": {"electron barrier": {"bar": "missed, with an error in a change of substrate of 0.63 eV, against a bar of 0.40 and 1.31 for predicting no change", "least_change_taken_as_resolved": "0.65 eV"}, "hole barrier": {"bar": "missed, with an error in a change of substrate of 0.80 eV, against a bar of 0.40 and 1.71 for predicting no change", "least_change_taken_as_resolved": "0.8 eV"}}, "failed": {"a barrier's change between two metals on one substrate": "an error of 0.44 eV, against a bar of 0.40 and 0.38 for predicting no change", "work of separation": "an error in a change of 1.04 J/m², against a bar of 0.45 and 0.54 for predicting no change"}}, "known_limit": "Against measurements of liquid metals on crystals with a gap, this method's works of separation did worse than predicting no change. They are those of ideal, clean faces, and can be many times the measured ones, above all on diamond, SiC and nitrides.", "warnings": ["Under this face, TiAlN₂'s ordered cell has planes with unlike shares of Al and Ti, where a random alloy's are alike. So its bare levels and the values belong to this ordering and ending, and needn't be the alloy's.", "TiAlN₂ is a small ordered cell, which stands for a crystal whose mixed atoms are usually disordered.", "Nothing tests how far the two crystals would react in time, or whether this interface could be grown. Other faces, endings or oxygen contents can give very different values."], "caution": "Some of these results are doubtful; see the notes after them.", "substrate": {"formula": "Ca4Al6O13", "space_group": "I-43m", "lattice_lengths_A": [8.784, 8.784, 8.784], "face": "(100)", "cells_in_the_ending": 1, "outer_planes_before_relaxing": "CaO, Al at 1.0 Å, CaO₃ at 1.9 Å, O₂ at 2.4 Å (the cut goes through a plane of Ca₂O₄, and leaves it partly filled, with CaO)", "on_the_relaxed_bare_face": "each element's outermost atom lies at a depth of 0.0 Å for O, 0.1 Å for Ca and 0.6 Å for Al", "hse06_gap_eV": 5.6, "r2scan_rvv10_gap_without_spin_orbit_coupling_eV": 4.43, "spin_orbit_coupling_included": false, "bare_ionisation_energy_eV": 6.26, "bare_electron_affinity_eV": 0.67}, "film": {"formula": "TiAlN2", "space_group": "P4/mmm", "lattice_lengths_A": [2.923, 2.923, 4.207], "face": "(001)", "cells_in_the_ending": 1, "outer_planes_before_relaxing": "AlN, TiN at 2.1 Å", "on_the_relaxed_bare_face": "each element's outermost atom lies at a depth of 0.0 Å for N, 0.1 Å for Al and 2.2 Å for Ti", "note": "The lattice lengths are the unstrained crystal's, and the bare levels the strained film's.", "bare_work_function_eV": 2.58}, "fit": "9 cells of TiAlN₂(001) on 1 of Ca₄Al₆O₁₃(100), with [010] along [001], in 77.2 Å² and 223 atoms; the film is strained by +0.2% and +0.2% in the plane and +0.2% along its normal", "values": {"electron_barrier_eV": 0.65, "hole_barrier_eV": 4.95, "work_of_separation_J_per_m2": 1.0, "shortest_distance_across_A": 1.83, "interface_dipole_eV": 1.26}, "standard_errors": {"work_of_separation_J_per_m2": 0.02, "interface_dipole_eV": 0.47, "shortest_distance_across_A": 0.04}, "definitions": {"electron_barrier_eV": "The substrate's conduction edge less the Fermi level.", "hole_barrier_eV": "The Fermi level less the substrate's valence edge.", "work_of_separation_J_per_m2": "The energy to part the interface into two relaxed slabs, with the film still strained.", "shortest_distance_across_A": "The shortest distance between an atom of the substrate and one of the film.", "interface_dipole_eV": "How far joining raises the film's levels against the substrate's, from where a common vacuum level puts them.", "standard_errors": "Rough allowances for tied endings, a field in a slab, charge in r²SCAN's bands or a semimetal's gap on the k-mesh. They aren't statistical, and leave out the method's own error."}, "search": ["the learned potential PET-MAD, with D3's dispersion, relaxed 32 placings of 2 pairs of endings, and has a work of separation of 1.16 J/m² for this one", "Ca₄Al₆O₁₃ ends, before relaxing and in one cell of its face, in CaO, Al at 1.0 Å, CaO₃ at 1.9 Å, O₂ at 2.4 Å (the cut goes through a plane of Ca₂O₄, and leaves it partly filled, with CaO)", "TiAlN₂ ends, before relaxing and in one cell of its face, in AlN, TiN at 2.1 Å", "TiAlN₂'s indices are on its ordered cell's axes, and its (001) is the (100) face of its parent rock salt"], "other_endings": ["in the same DFT with TiAlN₂ ending in TiN, AlN at 2.1 Å, which ranks 0.02 J/m² behind: electron barrier 0.66 eV, hole barrier 4.94 eV, dipole +0.32 eV and work of separation 0.97 J/m², with a bare work function of 1.65 eV for TiAlN₂ and Ti–O nearest across (its joined cell's furthest atom, of Ca, moved 2.16 Å; less sure, for a field in a slab, a rearranged joined cell and a rearranged bare slab)", "another pair of endings ties with the first, in this ranking or in the potential's alone, so its values could have come first"], "bonding": "shortest distance across 1.83 Å (Al–O, the film's atom first); contacts within 1.17 times their covalent radii and 0.7 Å of both atoms' shortest: Al–O 2.6 per nm² at 1.83–1.85 Å, N–Al 1.3 per nm² at 1.89 Å, N–Ca 1.3 per nm² at 2.46 Å, Al–Ca 2.6 per nm² at 3.19–3.46 Å", "structure": {"cell_A": [[8.784, 0.0, 0.0], [0.0, 8.784, 0.0], [0.0, 0.0, 48.0]], "symbols": "O Ca Al Ca O O O O O Al Al Al Al O O O O O O O Ca Ca Al Al Ca Ca O O O O O O Al Al Al Al O O O O O O O Ca Ca Al Al Ca Ca O O O O O O Al Al Al Al O O O O O O O Ca Ca Al Al Ca Ca O O O O O O Al Al Al Al O O O O O O O Ca Ca Al Al Ca Ca O O O O O O Al Al Al Al O O O O O O Ca Al Ca O Ti N Al N Ti N Al N Ti N Al N Ti N Al N Ti N Al N Ti N Al N Ti N Al N Ti N Al N Ti N Al N Ti N Al N Ti N Al N Ti N Al N Ti N Al N Ti N Al N Ti N Al N Ti N Al N Ti N Al N Ti N Al N Ti N Al N Ti N Al N Ti N Al N Ti N Al N Ti N Al N Ti N Al N Ti N Al N Ti N Al N Ti N Al N", "substrate_atoms": 115, "positions_from_the_learned_potential_A": [[0.8, 2.04, 6.77], [3.03, 1.89, 6.85], [0.29, 3.56, 7.34], [7.35, 1.17, 7.97], [4.99, 1.2, 7.87], [7.48, 3.46, 7.93], [1.29, 4.85, 7.77], [3.2, 3.09, 8.6], [5.71, 5.69, 8.43], [6.62, 4.37, 9.15], [4.61, 6.43, 9.44], [2.23, 4.42, 9.18], [4.48, 2.11, 9.29], [8.44, 0.33, 9.62], [3.15, 5.72, 9.94], [5.65, 3.17, 10.03], [3.62, 1.18, 10.51], [5.22, 7.58, 10.53], [1.28, 3.7, 10.47], [7.58, 5.14, 10.41], [7.53, 7.42, 10.64], [1.32, 1.42, 10.62], [0.0, 4.4, 11.43], [4.39, 8.78, 11.52], [2.99, 5.71, 12.29], [5.78, 3.04, 12.29], [0.77, 5.64, 12.41], [8.02, 3.18, 12.43], [3.18, 7.94, 12.48], [5.58, 0.81, 12.49], [7.55, 7.55, 12.88], [1.23, 1.23, 12.88], [2.2, 8.78, 13.67], [0.0, 2.2, 13.67], [6.59, 0.0, 13.67], [0.0, 6.59, 13.67], [4.39, 4.39, 13.67], [7.55, 1.23, 14.45], [1.23, 7.55, 14.45], [8.0, 5.62, 14.9], [0.79, 3.16, 14.9], [5.62, 8.0, 14.9], [3.16, 0.79, 14.9], [3.04, 3.04, 15.02], [5.74, 5.74, 15.02], [4.39, 0.0, 15.86], [0.0, 4.39, 15.86], [7.43, 1.35, 16.71], [1.35, 7.43, 16.71], [5.18, 1.23, 16.83], [3.6, 7.55, 16.83], [7.55, 3.6, 16.83], [1.23, 5.18, 16.83], [3.16, 3.16, 17.27], [5.62, 5.62, 17.27], [6.59, 4.39, 18.06], [4.39, 6.59, 18.06], [2.2, 4.39, 18.06], [4.39, 2.2, 18.06], [0.0, 0.0, 18.06], [3.16, 5.62, 18.85], [5.62, 3.16, 18.85], [3.6, 1.23, 19.29], [5.18, 7.55, 19.29], [1.23, 3.6, 19.29], [7.55, 5.18, 19.29], [7.43, 7.43, 19.41], [1.35, 1.35, 19.41], [0.0, 4.39, 20.25], [4.39, 0.0, 20.25], [3.04, 5.74, 21.1], [5.74, 3.04, 21.1], [0.79, 5.62, 21.22], [8.0, 3.16, 21.22], [3.16, 8.0, 21.22], [5.62, 0.79, 21.22], [7.55, 7.55, 21.66], [1.23, 1.23, 21.66], [2.2, 8.78, 22.45], [0.0, 2.2, 22.45], [6.59, 0.0, 22.45], [0.0, 6.59, 22.45], [4.39, 4.39, 22.45], [7.55, 1.23, 23.24], [1.23, 7.55, 23.24], [7.97, 5.63, 23.69], [0.67, 3.11, 23.8], [5.62, 7.93, 23.65], [3.19, 0.78, 23.7], [2.96, 3.04, 23.67], [5.74, 5.71, 23.93], [4.45, 8.76, 24.64], [8.73, 4.44, 24.71], [7.64, 1.54, 25.4], [1.3, 7.42, 25.43], [5.31, 1.14, 25.67], [3.64, 7.49, 25.58], [7.52, 3.8, 25.81], [1.2, 5.18, 25.65], [3.31, 3.37, 25.85], [5.73, 5.8, 26.51], [6.55, 4.38, 27.16], [4.16, 6.39, 26.78], [2.19, 4.34, 26.81], [4.3, 2.21, 26.7], [0.16, 0.16, 26.52], [2.99, 5.62, 27.71], [5.55, 3.04, 27.6], [3.7, 1.04, 27.85], [1.32, 3.23, 27.84], [7.6, 4.78, 28.61], [1.42, 0.92, 28.07], [8.74, 3.45, 28.83], [6.03, 0.83, 28.19], [7.85, 1.95, 28.89], [6.09, 3.52, 41.18], [4.62, 4.98, 41.23], [4.63, 4.99, 39.17], [6.09, 3.52, 39.17], [6.09, 3.52, 37.1], [4.63, 4.99, 37.1], [4.64, 4.98, 35.02], [6.09, 3.51, 35.02], [6.13, 3.54, 32.88], [4.63, 4.99, 32.96], [4.58, 4.98, 30.88], [6.04, 3.55, 30.81], [0.23, 3.52, 41.18], [7.55, 4.98, 41.23], [7.56, 4.99, 39.17], [0.23, 3.52, 39.17], [0.24, 3.52, 37.1], [7.56, 4.99, 37.1], [7.55, 4.98, 35.03], [0.23, 3.51, 35.01], [0.19, 3.54, 32.91], [7.55, 4.99, 33.01], [7.37, 5.11, 30.41], [0.37, 3.54, 30.68], [3.16, 3.52, 41.18], [1.69, 4.98, 41.23], [1.7, 4.99, 39.17], [3.16, 3.52, 39.17], [3.16, 3.52, 37.1], [1.7, 4.99, 37.1], [1.69, 4.98, 35.02], [3.16, 3.52, 35.03], [3.17, 3.54, 32.97], [1.69, 4.99, 32.95], [1.72, 5.03, 30.89], [3.17, 3.53, 30.84], [6.09, 0.59, 41.18], [4.62, 2.06, 41.23], [4.63, 2.06, 39.17], [6.09, 0.59, 39.17], [6.09, 0.59, 37.1], [4.63, 2.06, 37.1], [4.64, 2.07, 35.02], [6.1, 0.6, 35.01], [6.1, 0.61, 32.93], [4.63, 2.06, 32.94], [4.59, 2.11, 30.86], [6.05, 0.56, 30.7], [0.23, 0.59, 41.18], [7.55, 2.06, 41.23], [7.56, 2.06, 39.17], [0.23, 0.59, 39.17], [0.24, 0.59, 37.1], [7.56, 2.06, 37.1], [7.55, 2.06, 35.02], [0.23, 0.6, 35.02], [0.23, 0.6, 32.93], [7.56, 2.06, 32.89], [7.53, 1.95, 30.67], [0.31, 0.53, 30.83], [3.16, 0.59, 41.18], [1.69, 2.06, 41.23], [1.7, 2.06, 39.17], [3.16, 0.59, 39.17], [3.16, 0.59, 37.1], [1.7, 2.06, 37.1], [1.69, 2.06, 35.02], [3.17, 0.6, 35.03], [3.17, 0.59, 32.97], [1.7, 2.07, 32.96], [1.77, 2.07, 30.98], [3.14, 0.59, 30.85], [6.09, 6.45, 41.18], [4.62, 7.91, 41.23], [4.63, 7.91, 39.17], [6.09, 6.45, 39.17], [6.09, 6.45, 37.1], [4.63, 7.91, 37.1], [4.64, 7.92, 35.02], [6.09, 6.46, 35.03], [6.1, 6.43, 32.94], [4.63, 7.91, 32.95], [4.6, 7.91, 30.91], [6.03, 6.48, 30.75], [0.23, 6.45, 41.18], [7.55, 7.91, 41.23], [7.56, 7.91, 39.17], [0.23, 6.45, 39.17], [0.24, 6.45, 37.1], [7.56, 7.91, 37.1], [7.56, 7.91, 35.02], [0.23, 6.45, 35.03], [0.2, 6.42, 32.94], [7.55, 7.91, 32.93], [7.6, 7.88, 30.91], [0.22, 6.46, 30.79], [3.16, 6.45, 41.18], [1.69, 7.91, 41.23], [1.7, 7.91, 39.17], [3.16, 6.45, 39.17], [3.16, 6.45, 37.1], [1.7, 7.91, 37.1], [1.69, 7.91, 35.02], [3.16, 6.45, 35.03], [3.16, 6.45, 32.98], [1.69, 7.91, 32.99], [1.71, 7.89, 30.96], [3.15, 6.46, 30.85]], "relaxed_positions_A": [[0.8, 2.04, 6.77], [3.03, 1.89, 6.85], [0.29, 3.56, 7.34], [7.35, 1.17, 7.97], [4.99, 1.2, 7.87], [7.48, 3.46, 7.93], [1.29, 4.85, 7.77], [3.2, 3.09, 8.6], [5.71, 5.69, 8.43], [6.62, 4.37, 9.15], [4.61, 6.43, 9.44], [2.23, 4.42, 9.18], [4.48, 2.11, 9.29], [8.44, 0.33, 9.62], [3.15, 5.72, 9.94], [5.65, 3.17, 10.03], [3.62, 1.18, 10.51], [5.22, 7.58, 10.53], [1.28, 3.7, 10.47], [7.58, 5.14, 10.41], [7.53, 7.42, 10.64], [1.32, 1.42, 10.62], [0.0, 4.4, 11.43], [4.39, 8.78, 11.52], [2.99, 5.71, 12.29], [5.78, 3.04, 12.29], [0.77, 5.64, 12.41], [8.02, 3.18, 12.43], [3.18, 7.94, 12.48], [5.58, 0.81, 12.49], [7.55, 7.55, 12.88], [1.23, 1.23, 12.88], [2.2, 8.78, 13.67], [0.0, 2.2, 13.67], [6.59, 0.0, 13.67], [0.0, 6.59, 13.67], [4.39, 4.39, 13.67], [7.55, 1.23, 14.45], [1.23, 7.55, 14.45], [8.0, 5.62, 14.9], [0.79, 3.16, 14.9], [5.62, 8.0, 14.9], [3.16, 0.79, 14.9], [3.04, 3.04, 15.02], [5.74, 5.74, 15.02], [4.39, 0.0, 15.86], [0.0, 4.39, 15.86], [7.43, 1.35, 16.71], [1.35, 7.43, 16.71], [5.18, 1.23, 16.83], [3.6, 7.55, 16.83], [7.55, 3.6, 16.83], [1.23, 5.18, 16.83], [3.16, 3.16, 17.27], [5.62, 5.62, 17.27], [6.59, 4.39, 18.06], [4.39, 6.59, 18.06], [2.2, 4.39, 18.06], [4.39, 2.2, 18.06], [0.0, 0.0, 18.06], [3.16, 5.62, 18.85], [5.62, 3.16, 18.85], [3.6, 1.23, 19.29], [5.18, 7.55, 19.29], [1.23, 3.6, 19.29], [7.55, 5.18, 19.29], [7.43, 7.43, 19.41], [1.35, 1.35, 19.41], [0.0, 4.39, 20.25], [4.39, 0.0, 20.25], [3.04, 5.74, 21.1], [5.74, 3.04, 21.1], [0.79, 5.62, 21.22], [8.0, 3.16, 21.22], [3.16, 8.0, 21.22], [5.62, 0.79, 21.22], [7.55, 7.55, 21.66], [1.23, 1.23, 21.66], [2.2, 8.78, 22.45], [0.0, 2.2, 22.45], [6.59, 0.0, 22.45], [0.0, 6.59, 22.45], [4.39, 4.39, 22.45], [7.55, 1.23, 23.24], [1.23, 7.55, 23.24], [7.96, 5.63, 23.68], [0.67, 3.12, 23.78], [5.61, 7.91, 23.62], [3.19, 0.78, 23.69], [2.96, 3.04, 23.69], [5.74, 5.7, 23.99], [4.45, 8.76, 24.62], [8.73, 4.44, 24.7], [7.64, 1.54, 25.42], [1.31, 7.42, 25.46], [5.32, 1.15, 25.59], [3.67, 7.46, 25.54], [7.5, 3.82, 25.77], [1.23, 5.17, 25.61], [3.33, 3.36, 25.87], [5.72, 5.79, 26.53], [6.56, 4.37, 27.16], [4.16, 6.41, 26.78], [2.19, 4.34, 26.81], [4.33, 2.18, 26.68], [0.19, 0.18, 26.5], [2.97, 5.65, 27.68], [5.57, 3.01, 27.59], [3.72, 0.97, 27.78], [1.31, 3.24, 27.82], [7.61, 4.78, 28.6], [1.46, 0.94, 28.07], [8.76, 3.45, 28.86], [6.05, 0.84, 28.27], [7.86, 1.95, 28.91], [6.08, 3.53, 41.24], [4.62, 4.99, 41.29], [4.63, 4.99, 39.24], [6.09, 3.53, 39.24], [6.09, 3.53, 37.16], [4.63, 4.99, 37.16], [4.63, 4.99, 35.04], [6.1, 3.52, 35.07], [6.18, 3.57, 32.9], [4.61, 5.0, 32.99], [4.56, 4.99, 30.95], [6.05, 3.62, 30.82], [0.23, 3.53, 41.24], [7.55, 4.99, 41.29], [7.55, 4.99, 39.24], [0.23, 3.53, 39.24], [0.23, 3.53, 37.16], [7.55, 4.99, 37.16], [7.55, 4.99, 35.08], [0.23, 3.52, 35.06], [0.16, 3.56, 32.93], [7.54, 5.01, 33.06], [7.32, 5.16, 30.38], [0.42, 3.5, 30.7], [3.16, 3.53, 41.24], [1.69, 4.99, 41.29], [1.7, 4.99, 39.24], [3.16, 3.53, 39.24], [3.16, 3.53, 37.16], [1.7, 4.99, 37.16], [1.69, 4.99, 35.04], [3.16, 3.53, 35.09], [3.18, 3.5, 33.01], [1.72, 4.98, 32.98], [1.72, 5.02, 30.95], [3.2, 3.54, 30.87], [6.08, 0.6, 41.24], [4.62, 2.07, 41.29], [4.63, 2.07, 39.24], [6.09, 0.6, 39.24], [6.09, 0.6, 37.16], [4.63, 2.07, 37.16], [4.64, 2.08, 35.05], [6.1, 0.61, 35.06], [6.04, 0.63, 32.95], [4.64, 2.1, 32.98], [4.62, 2.15, 30.93], [6.03, 0.6, 30.73], [0.23, 0.6, 41.24], [7.55, 2.07, 41.29], [7.55, 2.07, 39.24], [0.23, 0.6, 39.24], [0.23, 0.6, 37.16], [7.55, 2.07, 37.16], [7.55, 2.07, 35.06], [0.23, 0.61, 35.07], [0.28, 0.62, 32.97], [7.56, 2.03, 32.86], [7.58, 1.93, 30.72], [0.3, 0.5, 30.84], [3.16, 0.6, 41.24], [1.69, 2.07, 41.29], [1.7, 2.07, 39.24], [3.16, 0.6, 39.24], [3.16, 0.6, 37.16], [1.7, 2.07, 37.16], [1.69, 2.07, 35.05], [3.17, 0.6, 35.08], [3.17, 0.57, 32.99], [1.7, 2.09, 33.0], [1.8, 2.08, 31.03], [3.14, 0.61, 30.86], [6.08, 6.46, 41.24], [4.62, 7.92, 41.29], [4.63, 7.92, 39.24], [6.09, 6.46, 39.24], [6.09, 6.46, 37.16], [4.63, 7.92, 37.16], [4.64, 7.93, 35.07], [6.08, 6.47, 35.08], [6.11, 6.42, 32.98], [4.66, 7.91, 32.97], [4.59, 7.93, 30.94], [6.03, 6.53, 30.75], [0.23, 6.46, 41.24], [7.55, 7.92, 41.29], [7.55, 7.92, 39.24], [0.23, 6.46, 39.24], [0.23, 6.46, 37.16], [7.55, 7.92, 37.16], [7.55, 7.93, 35.03], [0.23, 6.46, 35.08], [0.19, 6.37, 32.97], [7.55, 7.93, 32.96], [7.61, 7.87, 30.99], [0.19, 6.42, 30.82], [3.16, 6.46, 41.24], [1.69, 7.92, 41.29], [1.7, 7.92, 39.24], [3.16, 6.46, 39.24], [3.16, 6.46, 37.16], [1.7, 7.92, 37.16], [1.68, 7.91, 35.06], [3.16, 6.46, 35.08], [3.17, 6.54, 33.0], [1.66, 7.9, 33.01], [1.69, 7.88, 30.99], [3.13, 6.47, 30.86]], "largest_force_eV_per_A": 0.07}, "notes_on_the_results": {"warnings": ["The slab of Ca₄Al₆O₁₃ carries a field, by which its levels are put 0.13 eV lower at the interface than in its middle. The values are less sure for that.", "Ca₄Al₆O₁₃'s bare levels, and so the dipole, are those of its partly filled plane, and may be far from a real surface's. So may the line-up, where the crystals hardly bond.", "The joined cell has rearranged, moving an atom of Ca in Ca₄Al₆O₁₃ by 2.7 Å, and another search could end elsewhere.", "Alone, the slab of Ca₄Al₆O₁₃ has rearranged, moving an atom of Ca by 1.4 Å. Its bare levels are that slab's, and the work is measured against it."]}, "run_times": ["structure search with the learned potential PET-MAD and D3 (223 atoms): 998 s on 16 vCPUs (AMD EPYC).", "r²SCAN+rVV10 potentials and edges of a bulk crystal in our DFT code (23 atoms): 21 s on 16 vCPUs (Intel Xeon).", "HSE06 band edges of a bulk crystal in our DFT code (23 atoms): 90 s on 16 vCPUs (AMD EPYC).", "r²SCAN+rVV10 relaxation of a slab in our DFT code, 7 runs (108 to 223 atoms): 62 to 1,584 s each on 16 vCPUs (AMD EPYC, Intel Xeon).", "r²SCAN+rVV10 single point of a slab in our DFT code, 5 runs (108 to 223 atoms): 67 to 489 s each on 16 vCPUs (AMD EPYC)."]}